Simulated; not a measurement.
{"formula": "Sc10PdAg3", "space_group": "P6_3/mmc", "property": "orbital make-up of the electronic states", "method": {"name": "r²SCAN, with Löwdin's projections of the states", "program": "our DFT code", "known_error": "In our tests on 61 crystals, our DFT code and VASP agreed within 0.05 eV on a centre and 1 point on a share nine times in ten, but another choice of orbitals often changes a share by 10 to 60% of itself, and typically moves a centre by 0.1 eV, or by 0.3 for an early metal's d and 0.7 for a metal's p."}, "notes": ["Our DFT code projects the states on free atoms' orbitals, made orthogonal by Löwdin's method, and our own script averages over energy, so counts and shares are approximate.", "A shell's centre is the mean energy of the middle 80% of its filled states, over all its element's atoms, and its marks are the means around their 10% and 90% points. Its count includes its share of the bonds, so a formally empty shell has one too.", "Energies are from the Fermi level, and states are counted down to −12 eV, or −17 for Sc 3d. A shell may have gaps between its marks, so its centre is a mean and needn't be a level. Weight in a distant band can pull a mark far out, and the centre too.", "Densities of states are of both spins, and are converged to about 5%, except beside narrow peaks and in dips. Those at the Fermi level are averaged over about 0.1 eV, so beside a steep edge they take in its tail.", "The rest of the states lies in shells that aren't named, such as most elements' outer s, or in no orbital, as between the atoms. Most metals' empty p shells aren't projected on, so their neighbours' counts and shares take in part of that weight.", "The d shell of Sc is wide enough to take in part of the neighbours' states, so its weight in the filled states and at the Fermi level can be too high."], "structure": {"cell": {"a": 8.855, "c": 8.998}, "sites": [["Sc", "2a", 0, 0, 0], ["Sc", "6h", 0.5428, 0.0856, 0.25], ["Sc", "12k", 0.2056, 0.4112, 0.0558], ["Pd", "2c", "1/3", "2/3", 0.25], ["Ag", "6h", 0.8844, 0.7688, 0.25]], "relaxed_in": "r²SCAN", "starting_structure": "a guess, made by putting other elements into another crystal's structure, and relaxing or resizing it with learned potentials"}, "values": {"filled_shells": {"Sc 3d": {"electrons_per_atom": 1.8, "centre_eV": -1.12, "lower_mark_eV": -4.0, "upper_mark_eV": -0.2}, "Pd 4d": {"electrons_per_atom": 9.2, "centre_eV": -4.38, "lower_mark_eV": -4.6, "upper_mark_eV": -4.0}, "Ag 4d": {"electrons_per_atom": 9.7, "centre_eV": -5.32, "lower_mark_eV": -5.8, "upper_mark_eV": -4.9}}, "states_at_the_fermi_level_per_eV_per_atom": 0.51, "mean_states_per_eV_per_atom_in_ranges_from_the_fermi_level": {"−1.5 to 0 eV": 0.84, "−0.3 to 0 eV": 0.82, "0 to 0.3 eV": 0.85, "0 to 1.5 eV": 1.39}, "shares_at_the_fermi_level_percent": {"Sc 3d": 68, "Ag 4d": 1, "the rest": 31}, "states_at_the_fermi_level_per_eV_per_atom_of_its_element": {"Sc 3d": 0.48, "Pd 4d": 0.02, "Ag 4d": 0.021}}, "ground_state": {"method": "r²SCAN", "program": "our DFT code", "energy_above_hull_meV_per_atom": 0, "magnetic_order": "none"}, "notes_on_the_results": {"notes": ["Within 1.5 eV of the Fermi level the density of states, per eV and atom and averaged over about 0.1 eV, is highest (2.20) at +1.45 eV. Within 1.5 eV of the Fermi level it is lowest (0.45) at −1.20 eV."]}, "run_times": {"this_property": ["Our DFT code, r²SCAN single point with density of states (28 atoms, 100 k-points, 648-point k-mesh for the density of states): 1.8 min on 16 vCPUs (Intel Xeon)."]}}